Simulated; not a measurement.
{"formula": "GdRuCu", "space_group": "Imma", "property": "magnetic ground state among collinear orders", "method": {"name": "r²SCAN", "program": "dft", "known_error": "On compounds whose moments are Gd's in our tests, it told rightly whether a magnet has a net moment or is an antiferromagnet in 74 of 88, and gave a net moment to 14 of the 68 antiferromagnets. Its competing phases and elements may have used any of our builds. Put on one zero, their energies agreed within 0.13 meV per atom in nine of ten, but about one magnetic run in fifty ended in another state."}, "notes": ["The moments are spins alone, and a site's is that within a sphere whose radius is about 0.4 of its atom's shortest bond.", "r²SCAN can choose the wrong magnetic order in a metal."], "caution": "Some of these results are doubtful; see the notes after them.", "values": {"magnetic_order": "ferromagnetic", "kind_of_order_is_decided_in_this_method": true, "net_moment_μB_per_formula_unit": 7.12, "magnetisation_T": 1.62, "site_moments_μB": {"Gd": 7.15, "Ru": -0.27}, "spin_polarisation_at_fermi_level_percent": -4, "list_of_orders": [{"order": "parallel spins", "energy_meV_per_magnetic_atom": 0}, {"order": "spins opposed in all of the Ru–Ru pairs at 4.65 Å, none at 5.19 Å, all at 5.33 Å, all of the Gd–Gd pairs at 3.18 Å and all of the Gd–Ru pairs at 3.02 Å (0.2 μB on Ru)", "energy_meV_per_magnetic_atom": 8.9}, {"order": "spins opposed in half of the Ru–Ru pairs at 4.65 Å, half at 5.19 Å, half at 5.33 Å, 1/4 of the Gd–Gd pairs at 3.18 Å and 5/6 of the Gd–Ru pairs at 3.02 Å (0.3 μB on only 3/4 of the Ru)", "energy_meV_per_magnetic_atom": 10.7}]}, "structure": {"cell": {"a": 5.081, "b": 5.188, "c": 7.797}, "sites": [["Gd", "4e", 0, 0.25, 0.6278], ["Ru", "4a", 0, 0, 0], ["Cu", "4c", 0.25, 0.25, 0.25]], "relaxed_in": "r²SCAN", "starting_structure": "a guess, made by putting other elements into another crystal's structure, and relaxing or resizing it with learned potentials"}, "ground_state": {"method": "r²SCAN", "program": "dft", "energy_above_hull_meV_per_atom": 0}, "notes_on_the_results": {"notes": ["By their coarse meshes of k-points, the list's energies can be several meV off.", "The polarisation is averaged over about 0.1 eV, and is negative since it favours the minority spin.", "The opposed moments on Ru are too small to count in the order's name, and over 0.5 μB they would make it ferrimagnetic.", "This is the lowest state found from 11 collinear starts. The list's distances and energies, per Gd, are from rougher runs with fewer k-points, on the structure relaxed from parallel spins. With the full k-points, and relaxed only where that promised a gain, the best other state lies 8.8 meV per Gd higher. The list leaves out further states, from +14.9 up."]}}